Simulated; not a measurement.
{"material": "P4/mmm FePt(100) on C2/m Lu₂Si₂O₇(110)", "family": "metals on semiconductors and insulators", "design": {"substrate": "Lu2Si2O7", "film": "FePt", "fit": 1}, "method": "One abrupt interface between two stoichiometric slabs in vacuum, at 0 K, with the film strained to the substrate. Indices are on the axes of each space group's standard setting. Each crystal was relaxed beforehand in r²SCAN+rVV10 in VASP. The learned potential PET-MAD ranked its faces and endings, and with D3 chose the arrangement, and but for magnetic metals and some other magnets set the film's thinning and inner displacements and each slab's far face, which DFT holds as they are. r²SCAN+rVV10 in our DFT code (PAW, 480 eV, dipole correction) relaxed up to 6 Å on each side of the interface, and the same atoms of each slab alone, for up to three pairs of endings. The values are those of the pair with the highest work of separation less the cost of its two cuts, which is the potential's less what the bare slabs gain in DFT. Band edges are those of the unstrained bulk crystals in HSE06, plus any spin–orbit shift from r²SCAN in VASP, lined up by the atoms' potentials in each slab's middle, and followed to the interface along any field there.", "check_against_measurements": {"summary": "The barriers were compared with published measurements on 249 pairs, whatever face was measured and with a pair's two barriers related by its measured gap, and were 0.45 eV off for electrons and 0.53 for holes (root mean square), with the largest misses on wide gaps. Their differences between two substrates under one metal beat predicting none, though for electrons only narrowly without the gaps of over 5 eV, but those between two metals on one substrate didn't: they were 0.44 eV off against 0.38, though 70% of those measured at 0.2 eV or more had the right sign. The works were compared with those of 62 pairs, mostly from liquid drops on ceramics or glass and then raised by 28% (the median by which the solid metals' calculated surface energies exceed their liquids' measured surface tensions), and were 0.76 J/m² too high on average, most of all on nitrides, SiC and diamond, and their differences were worse than predicting none (1.04 against 0.54 J/m²). The dipole is unchecked. Where two metals' barriers were calculated to differ by 0.65 eV or more, the measured difference was typically a third of that, so a ranking of metals is the calculation's, and may not hold in real contacts. The 25 electron barriers that were calculated at 0.6 eV or less, with 1.5 eV or more for holes, were 0.5 eV too low on average. About a fifth of the library was added after this comparison: most of its magnets, ordered alloys and semimetals, every crystal of over 24 atoms, and those with Pr, Nd or a noble gas. Eleven electron barriers with those metals, seven of them Cr's, were then 0.77 eV off, or 0.43 without Cr on BN, which was 2.2 eV too low. Three more were stopped unfinished.", "properties": {"electron barrier": {"bar": "missed, with an error in a change of substrate of 0.63 eV, against a bar of 0.40 and 1.31 for predicting no change", "least_change_taken_as_resolved": "0.65 eV"}, "hole barrier": {"bar": "missed, with an error in a change of substrate of 0.80 eV, against a bar of 0.40 and 1.71 for predicting no change", "least_change_taken_as_resolved": "0.8 eV"}}, "failed": {"a barrier's change between two metals on one substrate": "an error of 0.44 eV, against a bar of 0.40 and 0.38 for predicting no change", "work of separation": "an error in a change of 1.04 J/m², against a bar of 0.45 and 0.54 for predicting no change"}}, "known_limit": "Against measurements of liquid metals on crystals with a gap, this method's works of separation did worse than predicting no change. They are those of ideal, clean faces, and can be many times the measured ones, above all on diamond, SiC and nitrides. Where our DFT code holds a lanthanide's 4f shell in the core, it uses pslibrary's PAW files with an added f projector. That projector was set by agreement with VASP, so a repeat in VASP isn't wholly independent.", "warnings": ["The 4f electrons of Lu are held in the core, as for a trivalent atom, by pslibrary's PAW files with an added f projector that was set by agreement with VASP.", "Nothing tests how far the two crystals would react in time, or whether this interface could be grown. Other faces, endings or oxygen contents can give very different values."], "caution": "Some of these results are doubtful; see the notes after them.", "substrate": {"formula": "Lu2Si2O7", "space_group": "C2/m", "lattice_lengths_A": [6.701, 8.735, 4.699], "face": "(110)", "cells_in_the_ending": 1, "outer_planes_before_relaxing": "O₂, Lu at 0.4 Å, Si at 0.9 Å, O at 1.6 Å", "on_the_relaxed_bare_face": "each element's outermost atom lies at a depth of 0.0 Å for O, 0.6 Å for Lu and 0.9 Å for Si", "hse06_gap_eV": 6.72, "r2scan_rvv10_gap_without_spin_orbit_coupling_eV": 5.47, "spin_orbit_coupling_included": true, "bare_ionisation_energy_eV": 8.27, "bare_electron_affinity_eV": 1.54}, "film": {"formula": "FePt", "space_group": "P4/mmm", "lattice_lengths_A": [2.727, 2.727, 3.709], "face": "(100)", "cells_in_the_ending": 1, "outer_planes_before_relaxing": "Fe, Pt at 1.4 Å, Fe at 2.7 Å", "on_the_relaxed_bare_face": "each element's outermost atom lies at a depth of 0.0 Å for Fe and 1.0 Å for Pt", "note": "The lattice lengths are the unstrained crystal's, and the bare levels the strained film's.", "bare_work_function_eV": 4.03}, "fit": "5 cells of FePt(100) on 2 of Lu₂Si₂O₇(110), with [011] along [001], in 51.3 Å² and 138 atoms; the film is strained by +2.5% and −1.0% in the plane and −0.8% along its normal", "values": {"electron_barrier_eV": 1.67, "hole_barrier_eV": 5.06, "work_of_separation_J_per_m2": 1.1, "shortest_distance_across_A": 1.99, "interface_dipole_eV": 0.81}, "standard_errors": {}, "definitions": {"electron_barrier_eV": "The substrate's conduction edge less the Fermi level.", "hole_barrier_eV": "The Fermi level less the substrate's valence edge.", "work_of_separation_J_per_m2": "The energy to part the interface into two relaxed slabs, with the film still strained.", "shortest_distance_across_A": "The shortest distance between an atom of the substrate and one of the film.", "interface_dipole_eV": "How far joining raises the film's levels against the substrate's, from where a common vacuum level puts them."}, "search": ["the learned potential PET-MAD, with D3's dispersion, relaxed 32 placings of 2 pairs of endings, and has a work of separation of 1.70 J/m² for this one", "Lu₂Si₂O₇ ends, before relaxing and in one cell of its face, in O₂, Lu at 0.4 Å, Si at 0.9 Å, O at 1.6 Å", "FePt ends, before relaxing and in one cell of its face, in Fe, Pt at 1.4 Å, Fe at 2.7 Å", "FePt's (100) is (110) on the fcc-like axes that are often used for it", "the potential has no spin, and was given Cr in place of Fe", "in the search, ferromagnetic FePt kept its bulk's structure throughout"], "other_endings": ["in the same DFT with FePt ending in Pt, Fe at 1.4 Å, Pt at 2.7 Å, which ranks 0.22 J/m² behind: electron barrier 2.66 eV, hole barrier 4.06 eV, dipole +0.49 eV and work of separation 1.22 J/m², with a bare work function of 4.70 eV for FePt and Pt–O nearest across (its joined cell's furthest atom, of O, moved 0.43 Å)"], "bonding": "shortest distance across 1.99 Å (Fe–O, the film's atom first); contacts within 1.17 times their covalent radii and 0.7 Å of both atoms' shortest: Fe–O 3.9 per nm² at 1.99–2.06 Å, Fe–Lu 3.9 per nm² at 2.86–2.87 Å", "structure": {"cell_A": [[4.699, 0.0, 0.0], [-1.409, 10.919, 0.0], [0.0, 0.0, 48.0]], "symbols": "O O Lu Si O O O Si Lu O O O O Lu Si O O O Si Lu O O O O Lu Si O O O Si Lu O O O O Lu Si O O O Si Lu O O O O Lu Si O O O Si Lu O O O O Lu Si O O O Si Lu O O O O Lu Si O O O Si Lu O O O O Lu Si O O O Si Lu O O Pt Fe Pt Fe Pt Fe Pt Fe Pt Fe Pt Fe Pt Fe Pt Fe Pt Fe Pt Fe Pt Fe Pt Fe Pt Fe Pt Fe Pt Fe Pt Fe Pt Fe Pt Fe Pt Fe Pt Fe Pt Fe Pt Fe Pt Fe Pt Fe Pt Fe", "substrate_atoms": 88, "positions_from_the_learned_potential_A": [[2.76, 0.37, 7.28], [4.31, 2.68, 7.02], [1.1, 4.0, 7.68], [3.46, 1.65, 7.94], [2.35, 2.63, 8.7], [4.42, 1.12, 9.19], [0.41, 4.35, 9.63], [0.24, 0.08, 10.32], [1.86, 2.99, 10.79], [2.99, 4.87, 11.11], [1.15, 1.0, 11.32], [3.28, 2.26, 12.4], [0.72, 3.92, 12.42], [2.59, 0.26, 12.83], [4.21, 3.27, 13.28], [3.28, 4.41, 14.0], [0.24, 2.4, 14.44], [1.89, 0.4, 14.88], [0.96, 1.53, 15.61], [2.59, 4.55, 16.05], [4.46, 0.88, 16.47], [1.89, 2.54, 16.49], [3.99, 3.79, 17.64], [1.42, 5.45, 17.66], [3.29, 1.78, 18.08], [0.21, 4.8, 18.52], [-0.01, 0.48, 19.25], [0.94, 3.93, 19.69], [2.6, 1.93, 20.13], [1.67, 3.06, 20.85], [4.0, 0.62, 21.3], [0.46, 2.41, 21.71], [2.6, 4.07, 21.73], [-0.0, 5.36, 22.84], [2.87, 1.47, 23.08], [4.02, 3.34, 23.32], [1.62, 0.86, 23.93], [0.69, 2.02, 24.6], [1.37, 5.34, 24.97], [3.35, 3.7, 25.37], [2.31, 4.7, 26.12], [-0.11, 2.4, 26.59], [1.35, 3.83, 27.07], [4.08, 0.23, 27.16], [2.05, 5.82, 7.28], [3.6, 8.14, 7.02], [0.4, 9.46, 7.68], [2.76, 7.11, 7.94], [1.64, 8.09, 8.7], [3.72, 6.58, 9.19], [-0.29, 9.81, 9.63], [-0.46, 5.54, 10.32], [1.15, 8.45, 10.79], [2.29, 10.33, 11.11], [0.44, 6.46, 11.32], [2.58, 7.72, 12.4], [0.01, 9.38, 12.42], [1.88, 5.71, 12.83], [3.5, 8.73, 13.28], [2.58, 9.87, 14.0], [-0.47, 7.86, 14.44], [1.19, 5.86, 14.88], [0.26, 6.99, 15.61], [1.88, 10.01, 16.05], [3.75, 6.34, 16.47], [1.19, 8.0, 16.49], [3.28, 9.25, 17.64], [0.72, 10.91, 17.66], [2.59, 7.24, 18.08], [-0.49, 10.26, 18.52], [-0.71, 5.93, 19.25], [0.24, 9.39, 19.69], [1.89, 7.39, 20.13], [0.96, 8.52, 20.85], [3.29, 6.08, 21.3], [-0.24, 7.87, 21.71], [1.89, 9.53, 21.73], [-0.66, 10.81, 22.96], [2.16, 6.94, 23.02], [3.31, 8.8, 23.3], [0.88, 6.33, 23.79], [0.02, 7.5, 24.53], [0.81, 10.92, 25.21], [2.82, 9.22, 25.35], [1.8, 10.12, 26.21], [-0.77, 7.75, 26.52], [1.05, 9.0, 27.18], [3.08, 5.86, 26.92], [-0.14, 9.79, 40.98], [2.21, 9.79, 39.63], [-0.14, 9.79, 38.27], [2.21, 9.79, 36.92], [-0.14, 9.79, 35.57], [2.21, 9.79, 34.22], [-0.14, 9.79, 32.86], [2.21, 9.79, 31.51], [-0.14, 9.79, 30.16], [2.21, 9.79, 28.81], [2.87, 1.05, 40.98], [0.52, 1.05, 39.63], [2.87, 1.05, 38.27], [0.52, 1.05, 36.92], [2.87, 1.05, 35.57], [0.52, 1.05, 34.22], [2.87, 1.05, 32.86], [0.52, 1.05, 31.51], [2.87, 1.05, 30.16], [0.52, 1.05, 28.81], [1.37, 5.42, 40.98], [3.72, 5.42, 39.63], [1.37, 5.42, 38.27], [3.72, 5.42, 36.92], [1.37, 5.42, 35.57], [3.72, 5.42, 34.22], [1.37, 5.42, 32.86], [3.72, 5.42, 31.51], [1.37, 5.42, 30.16], [3.72, 5.42, 28.81], [-0.23, 3.24, 40.98], [2.12, 3.24, 39.63], [-0.23, 3.24, 38.27], [2.12, 3.24, 36.92], [-0.23, 3.24, 35.57], [2.12, 3.24, 34.22], [-0.23, 3.24, 32.86], [2.12, 3.24, 31.51], [-0.23, 3.24, 30.16], [2.12, 3.24, 28.81], [2.97, 7.61, 40.98], [0.62, 7.61, 39.63], [2.97, 7.61, 38.27], [0.62, 7.61, 36.92], [2.97, 7.61, 35.57], [0.62, 7.61, 34.22], [2.97, 7.61, 32.86], [0.62, 7.61, 31.51], [2.97, 7.61, 30.16], [0.62, 7.61, 28.81]], "relaxed_positions_A": [[2.76, 0.37, 7.28], [4.31, 2.68, 7.02], [1.1, 4.0, 7.68], [3.46, 1.65, 7.94], [2.35, 2.63, 8.7], [4.42, 1.12, 9.19], [0.41, 4.35, 9.63], [0.24, 0.08, 10.32], [1.86, 2.99, 10.79], [2.99, 4.87, 11.11], [1.15, 1.0, 11.32], [3.28, 2.26, 12.4], [0.72, 3.92, 12.42], [2.59, 0.26, 12.83], [4.21, 3.27, 13.28], [3.28, 4.41, 14.0], [0.24, 2.4, 14.44], [1.89, 0.4, 14.88], [0.96, 1.53, 15.61], [2.59, 4.55, 16.05], [4.46, 0.88, 16.47], [1.89, 2.54, 16.49], [3.99, 3.79, 17.64], [1.42, 5.45, 17.66], [3.29, 1.78, 18.08], [0.21, 4.8, 18.52], [-0.01, 0.48, 19.25], [0.94, 3.93, 19.69], [2.6, 1.93, 20.13], [1.67, 3.06, 20.85], [4.0, 0.62, 21.3], [0.46, 2.41, 21.71], [2.6, 4.07, 21.73], [-0.01, 5.35, 22.81], [2.87, 1.48, 22.99], [4.04, 3.32, 23.3], [1.61, 0.82, 23.78], [0.73, 1.99, 24.52], [1.5, 5.26, 24.88], [3.55, 3.7, 25.34], [2.45, 4.68, 26.04], [-0.01, 2.33, 26.53], [1.58, 3.68, 26.96], [3.87, 0.41, 26.83], [2.05, 5.82, 7.28], [3.6, 8.14, 7.02], [0.4, 9.46, 7.68], [2.76, 7.11, 7.94], [1.64, 8.09, 8.7], [3.72, 6.58, 9.19], [-0.29, 9.81, 9.63], [-0.46, 5.54, 10.32], [1.15, 8.45, 10.79], [2.29, 10.33, 11.11], [0.44, 6.46, 11.32], [2.58, 7.72, 12.4], [0.01, 9.38, 12.42], [1.88, 5.71, 12.83], [3.5, 8.73, 13.28], [2.58, 9.87, 14.0], [-0.47, 7.86, 14.44], [1.19, 5.86, 14.88], [0.26, 6.99, 15.61], [1.88, 10.01, 16.05], [3.75, 6.34, 16.47], [1.19, 8.0, 16.49], [3.28, 9.25, 17.64], [0.72, 10.91, 17.66], [2.59, 7.24, 18.08], [-0.49, 10.26, 18.52], [-0.71, 5.93, 19.25], [0.24, 9.39, 19.69], [1.89, 7.39, 20.13], [0.96, 8.52, 20.85], [3.29, 6.08, 21.3], [-0.24, 7.87, 21.71], [1.89, 9.53, 21.73], [-0.71, 10.8, 22.8], [2.15, 6.97, 22.96], [3.33, 8.79, 23.3], [0.9, 6.3, 23.77], [0.02, 7.45, 24.52], [0.74, 10.68, 24.9], [2.83, 9.15, 25.34], [1.73, 10.13, 26.07], [-0.7, 7.83, 26.54], [0.93, 9.12, 27.06], [3.2, 5.88, 26.82], [-0.34, 9.97, 40.99], [2.01, 9.97, 39.63], [-0.34, 9.97, 38.28], [2.01, 9.97, 36.93], [-0.34, 9.97, 35.58], [2.01, 9.97, 34.22], [-0.35, 9.96, 32.9], [1.98, 9.95, 31.5], [-0.38, 9.97, 30.17], [1.95, 9.98, 29.01], [2.66, 1.23, 40.99], [0.32, 1.23, 39.63], [2.66, 1.23, 38.28], [0.32, 1.23, 36.93], [2.66, 1.23, 35.58], [0.32, 1.23, 34.22], [2.66, 1.22, 32.9], [0.28, 1.24, 31.6], [2.59, 1.26, 30.17], [0.26, 1.24, 29.17], [1.16, 5.6, 40.99], [3.51, 5.6, 39.63], [1.16, 5.6, 38.28], [3.51, 5.6, 36.93], [1.16, 5.6, 35.58], [3.51, 5.6, 34.22], [1.17, 5.6, 32.88], [3.55, 5.61, 31.57], [1.24, 5.55, 30.11], [3.67, 5.73, 28.82], [-0.44, 3.41, 40.99], [1.91, 3.41, 39.63], [-0.44, 3.41, 38.28], [1.91, 3.41, 36.93], [-0.44, 3.41, 35.58], [1.91, 3.41, 34.22], [-0.45, 3.42, 32.86], [1.87, 3.41, 31.6], [-0.58, 3.5, 30.02], [1.73, 3.29, 28.9], [2.76, 7.78, 40.99], [0.41, 7.78, 39.63], [2.76, 7.78, 38.28], [0.41, 7.78, 36.93], [2.76, 7.78, 35.58], [0.41, 7.78, 34.22], [2.77, 7.78, 32.87], [0.46, 7.78, 31.58], [2.85, 7.76, 30.09], [0.51, 7.79, 29.13]], "largest_force_eV_per_A": 0.135}, "notes_on_the_results": {"warnings": ["Relaxation hadn't settled in the joined cell (0.14 eV/Å)."]}, "run_times": ["structure search with the learned potential PET-MAD and D3 (138 atoms): 432 s on 16 vCPUs (AMD EPYC).", "r²SCAN+rVV10 potentials and edges of a bulk crystal in our DFT code (11 atoms): 4 s on 16 vCPUs (AMD EPYC).", "HSE06 band edges of a bulk crystal in our DFT code (11 atoms): 17 s on 16 vCPUs (AMD EPYC).", "r²SCAN+rVV10 relaxation of a slab in our DFT code, 7 runs (88 to 138 atoms): 285 to 5,889 s each on 16 vCPUs (AMD EPYC, Intel Xeon).", "r²SCAN+rVV10 single point of a slab in our DFT code, 2 runs (138 atoms): 3,202 to 3,352 s each on 60 vCPUs (Intel Xeon).", "r²SCAN+rVV10 single point of a slab in our DFT code (88 atoms): 401 s on 16 vCPUs (Intel Xeon).", "r²SCAN+rVV10 relaxation of a slab in our DFT code, 2 runs (50 atoms): 120 to 325 s each on 16 vCPUs (AMD EPYC, Intel Xeon).", "r²SCAN+rVV10 single point of a slab in our DFT code, 2 runs (50 atoms): 162 to 198 s each on 16 vCPUs (Intel Xeon)."]}